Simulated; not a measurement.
{"formula": "SrCuF5", "space_group": "C2/c", "property": "lattice thermal conductivity", "of": {"temperature_K": 300}, "method": {"name": "harmonic phonons by finite displacements in r²SCAN", "program": "Our DFT code for the forces and phonopy 4.13 for the interpolation, with our own scripts for the force constants and sums", "known_error": "In our tests of r²SCAN, 11 of 136 crystals with a measured structure had an imaginary mode, and in 7 crystals whose lowest mode was at 20i to 73i cm⁻¹, VASP's lay within 9 cm⁻¹ of it."}, "notes": ["Wavevectors q are in the reciprocal axes of the conventional cell.", "The remaining notes are on the crystal's structure and ground state.", "r²SCAN can choose the wrong magnetic order, or give one to a crystal that really has none."], "caution": "Some of these results are doubtful; see the notes after them.", "values": {"conductivity_W_per_m_K": null}, "structure": {"cell": {"a": 9.237, "b": 6.625, "c": 7.688, "beta": 114.74}, "sites": [["Sr", "4e", 0, 0.4523, 0.25], ["Cu", "4a", 0, 0, 0], ["F", "4e", 0, 0.0559, 0.25], ["F", "8f", 0.0187, 0.2809, 0.9769], ["F", "8f", 0.2184, 0.028, 0.6126]], "relaxed_in": "r²SCAN", "starting_structure": "a guess, made by putting other elements into another crystal's structure, and relaxing or resizing it with learned potentials"}, "ground_state": {"method": "r²SCAN", "program": "our DFT code", "energy_above_hull_meV_per_atom": 12, "magnetic_order": "antiferromagnetic"}, "notes_on_the_results": {"notes": ["No conductivity was calculated, since the Boltzmann equation needs every phonon to be real.", "There are imaginary modes at 1 of the 7 wavevectors that were calculated. The lowest calculated mode is 16i cm⁻¹ at q = (2/3, 0, −1/3). It has 69% of its kinetic energy on F, 18% on Sr and 13% on Cu. F moves furthest. So the crystal would probably distort at 0 K, unless zero-point motion prevents it. Heat can make such a structure stable, which harmonic phonons can't show.", "The remaining notes are on the crystal's structure and ground state.", "Without a U, the gap in r²SCAN of a compound with moments on an open d shell can be several times too narrow."]}, "run_times": {"this_property": ["Our DFT code, r²SCAN single point, 131 runs (spin-polarised): from 15 s (14 atoms, 128 k-points) to 1.8 min (42 atoms, 50 k-points) on 16 vCPUs, summing to 1.7 h.", "Our DFT code, PBEsol+U single point (14 atoms, 48 k-points, spin-polarised): 13 s on 4 vCPUs (AMD EPYC).", "Our DFT code, PBEsol+U single point (14 atoms, 196 k-points, spin-polarised): 20 s on 16 vCPUs (AMD EPYC).", "Our DFT code, PBEsol+U relaxation (14 atoms, 48 k-points, spin-polarised, 5 steps): 11 s on 16 vCPUs (AMD EPYC).", "Our DFT code, PBEsol+U single point with band energies, 2 runs (14 atoms, 196 k-points, spin-polarised): 29 s (bands at 121 k-points) and 33 s (bands at 181 k-points) on 16 vCPUs (AMD EPYC).", "Our DFT code, PBEsol+U DFPT permittivity and Born charges with their ground state (14 atoms, 120 k-points, further k-points of its own for the field's response, spin-polarised): 1.8 min on 16 vCPUs (AMD EPYC).", "phonopy, phonon spectrum and thermal properties from given force constants (14 atoms): 5 s on 4 vCPUs (AMD EPYC).", "phonopy, phonon density of states from given force constants (14 atoms): 3 s on 4 vCPUs (AMD EPYC).", "Together these used 28 vCPU-hours."]}}